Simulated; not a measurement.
{"reaction": "MoOCl3 + SiH2I2 → MoOCl2I + SiH2ClI", "what": "Exchange of ligands in the gas: Cl on Mo changes places with I on the Si of SiH2I2.", "about": "One reaction of two uncharged molecules in the gas. The first is a precursor for atomic layer or chemical vapour deposition, a fragment of one or the product of its earlier exchanges, and the other a co-reactant, etchant, by-product or radical that it may meet. Such reactions run where doses overlap, and are only analogues of those on a surface. The reaction was listed by rule, so the same pair may react faster in another way, and its molecules may never have been made. Each is taken as a monomer, though some, such as BH3 and many of Al's, dimerise. Formulas show which atoms are joined, and no multiple bonds.", "method": {"program": "PySCF 2.15.1, in Gaussian basis sets with density fitting. Elements beyond Kr have scalar-relativistic core potentials, and lighter ones no relativity.", "search": "The learned potential OrbMol-v2 searched each molecule's shapes, conformers and spins. It sought the path from random guesses with the bonds half made, and by drawing the free molecules together, and followed each saddle down on both sides. Isomers of one complex are taken to interconvert freely.", "structures": "The lowest few forms of each molecule and the lowest path's saddles were relaxed in ωB97X-D3(BJ), in def2-TZVP with def2-SVP on C and H. So were that path's intermediates, and the reactants' complex and the deepest one where the potential binds them by over 34 kJ/mol, in one whole spin. That functional also gave the harmonic vibrations (by finite differences), the dipoles, the Mayer bond orders and the Hirshfeld charges, whose free atoms are spherical, spin-restricted Hartree–Fock ones.", "energies": "Single points on those structures in def2-TZVPD, with no counterpoise correction. ωB97M-V is the main method, and each molecule has the spin that is lowest in it. Open shells are unrestricted, and so is a singlet saddle, pair's complex or molecule with a partly filled d shell, where ωB97X-D3(BJ) finds that lower. Those states were tested for stability only in that functional, from which the others start. The d⁰ molecules of Cr, Ru and Os were tested too, unless a doubt says otherwise, but are taken as open shells only where all four functionals prefer that by 8 kJ/mol or more, since exact exchange favours it. Other singlet molecules are restricted and untested. r²SCAN has no exact exchange, and usually puts barriers too low. Spin–orbit coupling is left out, but for the levels of free O, OH and halogen atoms, which are from separate first-order PBE0 runs in our DFT code.", "CCSD(T)": "On restricted Hartree–Fock orbitals with a frozen core, in def2-TZVPP, plus MP2's change on going to def2-QZVPP. It isn't extrapolated to a complete basis. Transition metals' outer s and p shells, and the d shells of Ga to Br and In to I, are correlated in these valence bases with no counterpoise correction, which overbinds their saddles and complexes (by up to 26 kJ/mol, or 39%, in a few tests in MP2).", "thermal_terms": "Ideal gases at 1 bar, of rigid rotors with unscaled harmonic vibrations, each in one conformer. The entropy of modes under about 100 cm⁻¹ is damped by Grimme's formula. All the methods share these terms.", "rates": "Transition-state theory from the free reactants over each saddle, with Eckart's tunnelling. That is in series with their meeting, as hard spheres 5 Å across, and with the products' parting, by detailed balance with such a meeting (or for a single product, with its falling apart at kT/h). They're forward rates, in the limit of high pressure, with any complex in a steady state. An error of 10 kJ/mol changes one eightfold at 300 °C. The shared entropies' error can be tenfold too, and isn't in the spread."}, "known_errors": ["Against measurements on small molecules, ωB97M-V missed three of our five marks. Its reaction enthalpies are off by 7 kJ/mol on average (8%) in 27 cases with no transition metal, which passed, and by 20 (24%) in 14 with one, which missed. Its 16 rates of abstraction are off threefold on average, which passed. Its 12 other rates are off twentyfold, and their changes between like cases by 106%, which missed. The worst are its only two of transition metals: Ti(NMe2)4 with NH3 is ten million times too slow, for no known reason, and Fe(CO)4 with H2, which changes spin, 20,000 times too fast. Its 20 activation energies are off by 7 kJ/mol (42%), which missed. In that order CCSD(T), which lacks that Ti case, is off by 6%, 16%, elevenfold, eightfold and 21%. Four more cases have no calculated rate. Nearly all the rates are of silanes and germanes, and none is of Mo, W, Ru, Rh or Ir, nor of an exchange between centres, a silylation, an addition to an oxo or a transfer of O.", "In 47 random cases with a rate, most of them small, a separate search from other random starts gave one over ten times higher in 1 (2%), by 300,000 times, and over ten times lower in 2.", "DFT refines only the potential's lowest saddle for a stage, unless that fails. "], "molecules": {"MoOCl3": {"spin": "doublet", "reacting_bonds": ["Mo–Cl 2.24 Å, order 1.09"], "charges_e": ["Mo +0.76"], "dipole_D": 0.93, "symmetry_number": 1}, "SiH2I2": {"spin": "singlet", "reacting_bonds": ["Si–I 2.41 Å, order 1.18"], "charges_e": ["Si +0.24"], "dipole_D": 0.84, "symmetry_number": 2}, "MoOCl2I": {"spin": "doublet", "reacting_bonds": ["Mo–I 2.56 Å, order 1.21"], "charges_e": ["Mo +0.69"], "dipole_D": 0.31, "symmetry_number": 1}, "SiH2ClI": {"spin": "singlet", "reacting_bonds": ["Si–Cl 2.04 Å, order 1.18"], "charges_e": ["Si +0.30"], "dipole_D": 1.06, "symmetry_number": 1}}, "reaction_enthalpy_at_298_K_kJ_mol": {"ωB97M-V": -23.3, "PW6B95-D3(BJ)": -25.4, "PBE0-D3(BJ)": -22.4, "r²SCAN-D4": -22.7, "CCSD(T)": -29.1, "range": "6.7 kJ/mol, 27% of their mean size", "signs": "agree"}, "of_which_zero_point_kJ_mol": 1.0, "reaction_entropy_at_298_K_J_mol_K": 1.7, "ωB97M-V_reaction_free_energy_at_1_bar_kJ_mol": {"100 °C": -24.0, "200 °C": -24.3, "300 °C": -24.6, "400 °C": -25.0}, "paths": [{"whole_spin": "doublet", "tries": 192, "path": "The lowest found. A lower one may exist.", "stages": [{"saddle_between": "the reactants' complex and the products' complex, by descents in DFT", "imaginary_mode_cm-1": "92i", "enthalpy_over_the_free_reactants_at_298_K_kJ_mol": {"ωB97M-V": 23.7, "PW6B95-D3(BJ)": 14.0, "PBE0-D3(BJ)": 12.5, "r²SCAN-D4": 23.2, "range": "11.2 kJ/mol, 61% of their mean size", "signs": "agree"}, "of_which_zero_point_kJ_mol": 4.7, "entropy_at_298_K_J_mol_K": -200.5, "parting": ["Mo–Cl 2.45 Å, order 0.61", "Si–I 2.74 Å, order 0.61"], "forming": ["Mo–I 2.68 Å, order 0.82", "Si–Cl 2.30 Å, order 0.68"], "charge_on_the_first_reactants_atoms_e": -0.07, "spin_on_them": 0.97, "structure_Å": "Mo 0.00 0.00 0.00; Cl 1.98 0.80 0.80; Cl -1.55 -0.39 -1.86; Cl -0.97 2.06 0.10; O -0.59 -0.96 1.17; I 0.50 -3.32 -4.63; Si -0.89 -2.36 -2.85; H -1.15 -3.32 -1.77; H -2.09 -2.14 -3.69; I 1.43 -1.56 -1.64"}], "lowest_complexes_found": [{"what": "the reactants' complex", "enthalpy_over_the_free_reactants_at_298_K_kJ_mol": {"ωB97M-V": -34.4, "PW6B95-D3(BJ)": -37.7, "PBE0-D3(BJ)": -37.8, "r²SCAN-D4": -26.9, "range": "10.9 kJ/mol, 32% of their mean size", "signs": "agree"}, "entropy_at_298_K_J_mol_K": -179.3, "parting": ["Mo–Cl 2.31 Å, order 0.91", "Si–I 2.47 Å, order 0.98"], "forming": ["Mo–I 2.83 Å, order 0.55", "Si–Cl 3.19 Å, order 0.09"], "charge_on_the_first_reactants_atoms_e": -0.24, "spin_on_them": 0.99}]}], "rates": {"°C": [100, 200, 300, 400], "log10_rate_constant_cm3_per_molecule_and_s": {"ωB97M-V": [-20.2, -19.4, -18.8, -18.3], "PW6B95-D3(BJ)": [-18.9, -18.3, -17.9, -17.6], "PBE0-D3(BJ)": [-18.7, -18.1, -17.8, -17.5], "r²SCAN-D4": [-20.2, -19.3, -18.7, -18.3], "range": [1.5, 1.3, 1.0, 0.8]}, "ωB97M-V_log10_chance_per_collision": [-10.5, -9.7, -9.2, -8.8], "ωB97M-V_limited_at_300_°C_by": "a saddle", "ωB97M-V_tunnelling_factor_at_the_highest_saddle": [1.0, 1.0, 1.0, 1.0]}, "run_times": ["search over shapes, conformers and spins, with the learned potential OrbMol-v2, 4 runs (5 atoms): 13 to 17 s each on 4 vCPUs (AMD EPYC).", "ωB97X-D3(BJ) relaxations and vibrations, and single points in four functionals, in PySCF, 2 runs (5 atoms): 859 to 1,686 s each on 16 vCPUs (AMD EPYC).", "ωB97X-D3(BJ) relaxations and vibrations, and single points in four functionals, in PySCF, 2 runs (5 atoms): 95 to 118 s each on 4 vCPUs (AMD EPYC).", "search for a reaction's path, with the learned potential OrbMol-v2, 2 runs (10 atoms): 181 to 243 s each on 16 vCPUs (AMD EPYC, Intel Xeon).", "ωB97X-D3(BJ) saddle search and vibrations, and single points in four functionals, in PySCF (10 atoms): 4,522 s on 16 vCPUs (AMD EPYC).", "ωB97X-D3(BJ) relaxation of a complex, its vibrations, and single points in four functionals, in PySCF (10 atoms): 2,039 s on 16 vCPUs (AMD EPYC).", "CCSD(T) in a triple-zeta basis, and MP2 in that and a quadruple-zeta one, in PySCF, 2 runs (5 atoms): 1,049 to 2,887 s each on 16 vCPUs (AMD EPYC, Intel Xeon).", "CCSD(T) in a triple-zeta basis, and MP2 in that and a quadruple-zeta one, in PySCF (5 atoms): 122 s on 8 vCPUs (AMD EPYC).", "CCSD(T) in a triple-zeta basis, and MP2 in that and a quadruple-zeta one, in PySCF (5 atoms): 82 s on 4 vCPUs (AMD EPYC)."]}